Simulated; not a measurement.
{"material": "P6₃/mmc Nb₄AlC₃(0001) on Fm-3m GeTe(111)", "family": "metals on semiconductors and insulators", "design": {"substrate": "GeTe Fm-3m", "film": "Nb4AlC3", "fit": 1}, "method": "One abrupt interface between two stoichiometric slabs in vacuum, at 0 K, with the film strained to the substrate. Indices are on the axes of each space group's standard setting. Each crystal was relaxed beforehand in r²SCAN+rVV10 in VASP. The learned potential PET-MAD ranked its faces and endings, and with D3 chose the arrangement, and but for magnetic metals and some other magnets set the film's thinning and inner displacements and each slab's far face, which DFT holds as they are. r²SCAN+rVV10 in our DFT code (PAW, 480 eV, dipole correction) relaxed up to 6 Å on each side of the interface, and the same atoms of each slab alone, for up to three pairs of endings. The values are those of the pair with the highest work of separation less the cost of its two cuts, which is the potential's less what the bare slabs gain in DFT. Band edges are those of the unstrained bulk crystals in HSE06, plus any spin–orbit shift from r²SCAN in VASP, lined up by the atoms' potentials in each slab's middle, and followed to the interface along any field there.", "check_against_measurements": {"summary": "The barriers were compared with published measurements on 249 pairs, whatever face was measured and with a pair's two barriers related by its measured gap, and were 0.45 eV off for electrons and 0.53 for holes (root mean square), with the largest misses on wide gaps. Their differences between two substrates under one metal beat predicting none, though for electrons only narrowly without the gaps of over 5 eV, but those between two metals on one substrate didn't: they were 0.44 eV off against 0.38, though 70% of those measured at 0.2 eV or more had the right sign. The works were compared with those of 62 pairs, mostly from liquid drops on ceramics or glass and then raised by 28% (the median by which the solid metals' calculated surface energies exceed their liquids' measured surface tensions), and were 0.76 J/m² too high on average, most of all on nitrides, SiC and diamond, and their differences were worse than predicting none (1.04 against 0.54 J/m²). The dipole is unchecked. Where two metals' barriers were calculated to differ by 0.65 eV or more, the measured difference was typically a third of that, so a ranking of metals is the calculation's, and may not hold in real contacts. The 25 electron barriers that were calculated at 0.6 eV or less, with 1.5 eV or more for holes, were 0.5 eV too low on average. About a fifth of the library was added after this comparison: most of its magnets, ordered alloys and semimetals, every crystal of over 24 atoms, and those with Pr, Nd or a noble gas. Eleven electron barriers with those metals, seven of them Cr's, were then 0.77 eV off, or 0.43 without Cr on BN, which was 2.2 eV too low. Three more were stopped unfinished.", "properties": {"electron barrier": {"bar": "missed, with an error in a change of substrate of 0.63 eV, against a bar of 0.40 and 1.31 for predicting no change", "least_change_taken_as_resolved": "0.65 eV"}, "hole barrier": {"bar": "missed, with an error in a change of substrate of 0.80 eV, against a bar of 0.40 and 1.71 for predicting no change", "least_change_taken_as_resolved": "0.8 eV"}}, "failed": {"a barrier's change between two metals on one substrate": "an error of 0.44 eV, against a bar of 0.40 and 0.38 for predicting no change", "work of separation": "an error in a change of 1.04 J/m², against a bar of 0.45 and 0.54 for predicting no change"}}, "known_limit": "Against measurements of liquid metals on crystals with a gap, this method's works of separation did worse than predicting no change. They are those of ideal, clean faces, and can be many times the measured ones, above all on diamond, SiC and nitrides. Our DFT code often warns that a k-mesh, which is shifted off Γ, lacks the crystal's symmetry. For 107 bulk crystals with that warning, the HSE06 gaps were within 0.1 eV of VASP's. Its effect on the slabs is untested.", "warnings": ["Spin–orbit coupling may close or invert GeTe's gap, which these edges don't allow for, so they may be out by a few tenths of an eV.", "Nothing tests how far the two crystals would react in time, or whether this interface could be grown. Other faces, endings or oxygen contents can give very different values."], "caution": "Some of these results are doubtful; see the notes after them.", "substrate": {"formula": "GeTe", "space_group": "Fm-3m", "lattice_lengths_A": [5.945, 5.945, 5.945], "face": "(111)", "cells_in_the_ending": 2, "outer_planes_before_relaxing": "Ge, Te₂ at 1.7 Å", "on_the_relaxed_bare_face": "each element's outermost atom lies at a depth of 0.0 Å for Ge and 1.3 Å for Te", "hse06_gap_eV": 0.28, "r2scan_rvv10_gap_without_spin_orbit_coupling_eV": 0.12, "spin_orbit_coupling_included": true, "bare_ionisation_energy_eV": 4.43, "bare_electron_affinity_eV": 4.15}, "film": {"formula": "Nb4AlC3", "space_group": "P6_3/mmc", "lattice_lengths_A": [3.135, 3.135, 24.262], "face": "(0001)", "cells_in_the_ending": 1, "outer_planes_before_relaxing": "Nb, C at 1.2 Å, Nb at 2.5 Å", "on_the_relaxed_bare_face": "each element's outermost atom lies at a depth of 0.0 Å for Nb, 1.1 Å for C and 9.7 Å for Al", "note": "The lattice lengths are the unstrained crystal's, and the bare levels the strained film's.", "bare_work_function_eV": 4.59}, "fit": "7 cells of Nb₄AlC₃(0001) on 4 of GeTe(111), with [41-50] along [01-1], in 61.2 Å² and 112 atoms; the film is strained by +1.4% and +1.4% in the plane and −0.9% along its normal", "values": {"electron_barrier_eV": 0.07, "hole_barrier_eV": 0.21, "work_of_separation_J_per_m2": 2.53, "shortest_distance_across_A": 2.68, "interface_dipole_eV": 0.37}, "standard_errors": {"electron_barrier_eV": 0.2, "hole_barrier_eV": 0.2, "interface_dipole_eV": 0.2}, "definitions": {"electron_barrier_eV": "The substrate's conduction edge less the Fermi level.", "hole_barrier_eV": "The Fermi level less the substrate's valence edge.", "work_of_separation_J_per_m2": "The energy to part the interface into two relaxed slabs, with the film still strained.", "shortest_distance_across_A": "The shortest distance between an atom of the substrate and one of the film.", "interface_dipole_eV": "How far joining raises the film's levels against the substrate's, from where a common vacuum level puts them.", "standard_errors": "Rough allowances for tied endings, a field in a slab, charge in r²SCAN's bands or a semimetal's gap on the k-mesh. They aren't statistical, and leave out the method's own error."}, "search": ["the learned potential PET-MAD, with D3's dispersion, relaxed 32 placings of 2 pairs of endings, and has a work of separation of 2.98 J/m² for this one", "GeTe(111) is made neutral by a partly filled outer plane, and ends, before relaxing and in 2 cells of its face, in Ge, Te₂ at 1.7 Å", "Nb₄AlC₃ ends, before relaxing and in one cell of its face, in Nb, C at 1.2 Å, Nb at 2.5 Å"], "other_endings": [], "bonding": "shortest distance across 2.68 Å (Nb–Ge, the film's atom first); contacts within 1.17 times their covalent radii and 0.7 Å of both atoms' shortest: Nb–Ge 9.8 per nm² at 2.68–2.88 Å, Nb–Te 18.0 per nm² at 2.82–3.10 Å", "structure": {"cell_A": [[4.204, 7.281, 0.0], [-8.407, 0.0, 0.0], [0.0, 0.0, 48.0]], "symbols": "Ge Te Te Ge Ge Te Te Ge Ge Te Te Ge Ge Te Te Ge Ge Te Te Ge Ge Te Te Ge Ge Te Te Ge Ge Te Te Ge Ge Te Te Ge Ge Te Te Ge Ge Te Te Ge Ge Te Te Ge Ge Te Te Ge Ge Te Te Ge Al Nb C Nb C Nb C Nb Al Nb C Nb C Nb C Nb Al Nb C Nb C Nb C Nb Al Nb C Nb C Nb C Nb Al Nb C Nb C Nb C Nb Al Nb C Nb C Nb C Nb Al Nb C Nb C Nb C Nb", "substrate_atoms": 56, "positions_from_the_learned_potential_A": [[-2.09, 6.06, 6.6], [-4.19, 4.82, 7.97], [-2.1, 1.15, 7.99], [0.01, 0.04, 9.52], [-2.1, 3.71, 10.04], [-2.1, 6.01, 11.59], [-4.2, 2.41, 11.51], [-2.1, 1.21, 13.27], [-0.0, 4.85, 13.27], [-4.2, 7.28, 14.99], [-2.1, 3.64, 14.99], [-4.2, 2.43, 16.71], [-2.1, 6.07, 16.71], [-2.1, 1.21, 18.42], [-0.0, 4.85, 18.42], [-2.1, 3.64, 20.14], [4.2, 7.28, 20.14], [-4.2, 2.43, 21.85], [-2.1, 6.07, 21.85], [-4.2, 4.85, 23.57], [-2.1, 1.21, 23.57], [-1.88, 3.59, 25.29], [-0.08, 0.03, 25.29], [-3.02, 5.17, 27.3], [-4.41, 3.02, 27.4], [-4.56, 6.66, 29.52], [-2.52, 1.6, 29.47], [-2.23, 4.64, 29.64], [2.12, 6.06, 6.6], [0.01, 4.82, 7.97], [-6.3, 1.15, 7.99], [-4.2, 0.04, 9.52], [2.11, 3.71, 10.04], [2.1, 6.01, 11.59], [0.0, 2.41, 11.51], [-6.31, 1.21, 13.27], [-4.2, 4.85, 13.27], [0.0, 7.28, 14.99], [-6.31, 3.64, 14.99], [0.0, 2.43, 16.71], [2.1, 6.07, 16.71], [-6.31, 1.21, 18.42], [-4.2, 4.85, 18.42], [2.1, 3.64, 20.14], [-0.0, 7.28, 20.14], [0.0, 2.43, 21.85], [2.1, 6.07, 21.85], [0.0, 4.85, 23.57], [-6.31, 1.21, 23.57], [2.03, 3.68, 25.47], [0.02, 7.25, 25.23], [1.92, 6.17, 26.82], [-0.01, 2.35, 26.88], [0.51, 4.48, 29.31], [-5.71, 0.55, 29.46], [-5.1, 3.62, 29.7], [-3.2, 3.24, 41.4], [-3.81, 4.97, 39.21], [-2.01, 4.62, 38.05], [-3.21, 3.24, 36.76], [-3.8, 4.97, 35.45], [-2.0, 4.65, 34.1], [-3.17, 3.22, 32.81], [-3.85, 4.95, 31.69], [-3.8, 0.12, 41.4], [-4.41, 1.85, 39.21], [-2.61, 1.5, 38.05], [-3.81, 0.11, 36.76], [-4.41, 1.84, 35.46], [-2.62, 1.5, 34.12], [-3.83, 0.1, 32.79], [-4.43, 1.85, 31.64], [-0.8, 1.16, 41.4], [-1.41, 2.89, 39.21], [0.4, 2.54, 38.05], [-0.81, 1.15, 36.76], [-1.41, 2.89, 35.44], [0.38, 2.52, 34.1], [-0.82, 1.15, 32.82], [-1.4, 2.94, 31.67], [-0.2, 4.28, 41.4], [-0.81, 6.01, 39.21], [1.0, 5.66, 38.05], [-0.21, 4.28, 36.76], [-0.81, 6.01, 35.45], [0.97, 5.68, 34.11], [-0.21, 4.29, 32.85], [-0.81, 5.98, 31.6], [2.8, 5.32, 41.4], [2.2, 7.05, 39.21], [-4.41, 6.7, 38.05], [2.8, 5.32, 36.76], [2.2, 7.05, 35.44], [-4.41, 6.69, 34.13], [2.77, 5.32, 32.87], [2.21, 7.09, 31.72], [-2.6, 6.36, 41.4], [-7.41, 0.81, 39.21], [-5.61, 0.46, 38.05], [-2.61, 6.36, 36.76], [-7.41, 0.8, 35.44], [-5.59, 0.47, 34.11], [-2.58, 6.37, 32.79], [-7.41, 0.76, 31.68], [-6.21, 2.2, 41.4], [1.6, 3.93, 39.21], [-5.01, 3.58, 38.05], [-6.21, 2.19, 36.76], [1.6, 3.92, 35.43], [-4.97, 3.56, 34.14], [-6.21, 2.18, 32.84], [1.63, 3.92, 31.78]], "relaxed_positions_A": [[-2.09, 6.06, 6.6], [-4.19, 4.82, 7.97], [-2.1, 1.15, 7.99], [0.01, 0.04, 9.52], [-2.1, 3.71, 10.04], [-2.1, 6.01, 11.59], [-4.2, 2.41, 11.51], [-2.1, 1.21, 13.27], [0.0, 4.85, 13.27], [-4.2, 7.28, 14.99], [-2.1, 3.64, 14.99], [-4.2, 2.43, 16.71], [-2.1, 6.07, 16.71], [-2.1, 1.21, 18.42], [0.0, 4.85, 18.42], [-2.1, 3.64, 20.14], [4.2, 7.28, 20.14], [-4.2, 2.43, 21.85], [-2.1, 6.07, 21.85], [-4.2, 4.85, 23.57], [-2.1, 1.21, 23.57], [-1.87, 3.57, 25.31], [-0.08, 0.01, 25.26], [-3.02, 5.19, 27.25], [-4.39, 3.01, 27.36], [-4.59, 6.6, 29.46], [-2.46, 1.67, 29.4], [-2.2, 4.56, 29.53], [2.12, 6.06, 6.6], [0.01, 4.82, 7.97], [-6.3, 1.15, 7.99], [-4.2, 0.04, 9.52], [2.11, 3.71, 10.04], [2.1, 6.01, 11.59], [0.0, 2.41, 11.51], [-6.31, 1.21, 13.27], [-4.2, 4.85, 13.27], [0.0, 7.28, 14.99], [-6.31, 3.64, 14.99], [0.0, 2.43, 16.71], [2.1, 6.07, 16.71], [-6.31, 1.21, 18.42], [-4.2, 4.85, 18.42], [2.1, 3.64, 20.14], [0.0, 7.28, 20.14], [0.0, 2.43, 21.85], [2.1, 6.07, 21.85], [0.0, 4.85, 23.57], [-6.31, 1.21, 23.57], [2.07, 3.67, 25.42], [-0.02, 7.22, 25.22], [1.94, 6.14, 26.8], [0.05, 2.35, 26.9], [0.5, 4.58, 29.2], [-5.72, 0.57, 29.44], [-5.17, 3.63, 29.63], [-3.23, 3.24, 41.4], [-3.83, 4.96, 39.21], [-2.03, 4.62, 38.05], [-3.23, 3.23, 36.76], [-3.84, 4.97, 35.45], [-2.02, 4.65, 34.11], [-3.22, 3.23, 32.83], [-3.87, 4.95, 31.69], [-3.83, 0.12, 41.4], [-4.43, 1.84, 39.21], [-2.63, 1.5, 38.05], [-3.83, 0.11, 36.76], [-4.44, 1.84, 35.44], [-2.64, 1.52, 34.12], [-3.85, 0.1, 32.81], [-4.44, 1.82, 31.63], [-0.83, 1.16, 41.4], [-1.43, 2.88, 39.21], [0.37, 2.54, 38.05], [-0.83, 1.15, 36.76], [-1.43, 2.89, 35.45], [0.36, 2.52, 34.09], [-0.84, 1.15, 32.84], [-1.44, 2.92, 31.71], [-0.23, 4.28, 41.4], [-0.83, 6.0, 39.21], [0.97, 5.66, 38.05], [-0.23, 4.27, 36.76], [-0.83, 6.01, 35.45], [0.97, 5.65, 34.1], [-0.25, 4.27, 32.85], [-0.83, 5.99, 31.62], [2.78, 5.32, 41.4], [2.17, 7.04, 39.21], [-4.43, 6.7, 38.05], [2.77, 5.31, 36.76], [2.17, 7.05, 35.44], [-4.45, 6.68, 34.12], [2.74, 5.31, 32.85], [2.19, 7.11, 31.7], [-2.63, 6.36, 41.4], [-7.44, 0.8, 39.21], [-5.63, 0.46, 38.05], [-2.63, 6.35, 36.76], [-7.43, 0.8, 35.44], [-5.64, 0.47, 34.1], [-2.62, 6.37, 32.81], [-7.44, 0.76, 31.68], [-6.23, 2.2, 41.4], [1.57, 3.92, 39.21], [-5.03, 3.58, 38.05], [-6.23, 2.19, 36.76], [1.57, 3.93, 35.44], [-5.02, 3.58, 34.11], [-6.24, 2.19, 32.82], [1.59, 3.93, 31.72]], "largest_force_eV_per_A": 0.075}, "notes_on_the_results": {"warnings": ["GeTe's bare levels, and so the dipole, are those of its partly filled plane, and may be far from a real surface's. So may the line-up, where the crystals hardly bond.", "The Fermi level has reached r²SCAN's own conduction band, whose carriers hold it back, so the barriers are less sure. The edges are read just behind the relaxed atoms.", "The joined cell has rearranged, moving an atom of Te in GeTe by 1.9 Å, and another search could end elsewhere."]}, "run_times": ["structure search with the learned potential PET-MAD and D3 (112 atoms): 178 s on 16 vCPUs (AMD EPYC).", "r²SCAN+rVV10 potentials and edges of a bulk crystal in our DFT code (2 atoms): 3 s on 16 vCPUs (AMD EPYC).", "HSE06 band edges of a bulk crystal in our DFT code (2 atoms): 5 s on 16 vCPUs (AMD EPYC).", "r²SCAN+rVV10 relaxation of a slab in our DFT code, 3 runs (56 to 112 atoms): 33 to 182 s each on 16 vCPUs (AMD EPYC, Intel Xeon).", "r²SCAN+rVV10 single point of a slab in our DFT code (112 atoms): 445 s on 60 vCPUs (Intel Xeon).", "r²SCAN+rVV10 single point of a slab in our DFT code, 2 runs (56 atoms): 46 to 111 s each on 16 vCPUs (AMD EPYC)."]}